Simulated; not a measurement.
{"material": "P6/mmm YGa₂(0001) on Fm-3m Rb₂Se(111)", "family": "metals on semiconductors and insulators", "design": {"substrate": "Rb2Se", "film": "YGa2", "fit": 1}, "method": "One abrupt interface between two stoichiometric slabs in vacuum, at 0 K, with the film strained to the substrate. Indices are on the axes of each space group's standard setting. Each crystal was relaxed beforehand in r²SCAN+rVV10 in VASP. The learned potential PET-MAD ranked its faces and endings, and with D3 chose the arrangement, and but for magnetic metals and some other magnets set the film's thinning and inner displacements and each slab's far face, which DFT holds as they are. r²SCAN+rVV10 in our DFT code (PAW, 480 eV, dipole correction) relaxed up to 6 Å on each side of the interface, and the same atoms of each slab alone, for up to three pairs of endings. The values are those of the pair with the highest work of separation less the cost of its two cuts, which is the potential's less what the bare slabs gain in DFT. Band edges are those of the unstrained bulk crystals in HSE06, plus any spin–orbit shift from r²SCAN in VASP, lined up by the atoms' potentials in each slab's middle, and followed to the interface along any field there.", "check_against_measurements": {"summary": "The barriers were compared with published measurements on 249 pairs, whatever face was measured and with a pair's two barriers related by its measured gap, and were 0.45 eV off for electrons and 0.53 for holes (root mean square), with the largest misses on wide gaps. Their differences between two substrates under one metal beat predicting none, though for electrons only narrowly without the gaps of over 5 eV, but those between two metals on one substrate didn't: they were 0.44 eV off against 0.38, though 70% of those measured at 0.2 eV or more had the right sign. The works were compared with those of 62 pairs, mostly from liquid drops on ceramics or glass and then raised by 28% (the median by which the solid metals' calculated surface energies exceed their liquids' measured surface tensions), and were 0.76 J/m² too high on average, most of all on nitrides, SiC and diamond, and their differences were worse than predicting none (1.04 against 0.54 J/m²). The dipole is unchecked. Where two metals' barriers were calculated to differ by 0.65 eV or more, the measured difference was typically a third of that, so a ranking of metals is the calculation's, and may not hold in real contacts. The 25 electron barriers that were calculated at 0.6 eV or less, with 1.5 eV or more for holes, were 0.5 eV too low on average. About a fifth of the library was added after this comparison: most of its magnets, ordered alloys and semimetals, every crystal of over 24 atoms, and those with Pr, Nd or a noble gas. Eleven electron barriers with those metals, seven of them Cr's, were then 0.77 eV off, or 0.43 without Cr on BN, which was 2.2 eV too low. Three more were stopped unfinished.", "properties": {"electron barrier": {"bar": "missed, with an error in a change of substrate of 0.63 eV, against a bar of 0.40 and 1.31 for predicting no change", "least_change_taken_as_resolved": "0.65 eV"}, "hole barrier": {"bar": "missed, with an error in a change of substrate of 0.80 eV, against a bar of 0.40 and 1.71 for predicting no change", "least_change_taken_as_resolved": "0.8 eV"}}, "failed": {"a barrier's change between two metals on one substrate": "an error of 0.44 eV, against a bar of 0.40 and 0.38 for predicting no change", "work of separation": "an error in a change of 1.04 J/m², against a bar of 0.45 and 0.54 for predicting no change"}}, "known_limit": "Against measurements of liquid metals on crystals with a gap, this method's works of separation did worse than predicting no change. They are those of ideal, clean faces, and can be many times the measured ones, above all on diamond, SiC and nitrides. Our DFT code often warns that a k-mesh, which is shifted off Γ, lacks the crystal's symmetry. For 107 bulk crystals with that warning, the HSE06 gaps were within 0.1 eV of VASP's. Its effect on the slabs is untested.", "warnings": ["Nothing tests how far the two crystals would react in time, or whether this interface could be grown. Other faces, endings or oxygen contents can give very different values."], "caution": "Some of these results are doubtful; see the notes after them.", "substrate": {"formula": "Rb2Se", "space_group": "Fm-3m", "lattice_lengths_A": [7.993, 7.993, 7.993], "face": "(111)", "cells_in_the_ending": 1, "outer_planes_before_relaxing": "Rb, Se at 1.2 Å, Rb at 2.3 Å", "on_the_relaxed_bare_face": "each element's outermost atom lies at a depth of 0.0 Å for Rb and 1.2 Å for Se", "hse06_gap_eV": 2.63, "r2scan_rvv10_gap_without_spin_orbit_coupling_eV": 2.12, "spin_orbit_coupling_included": true, "bare_ionisation_energy_eV": 3.38, "bare_electron_affinity_eV": 0.75}, "film": {"formula": "YGa2", "space_group": "P6/mmm", "lattice_lengths_A": [4.164, 4.164, 4.111], "face": "(0001)", "cells_in_the_ending": 1, "outer_planes_before_relaxing": "Y, Ga₂ at 2.1 Å", "on_the_relaxed_bare_face": "each element's outermost atom lies at a depth of 0.0 Å for Y and 1.7 Å for Ga", "note": "The lattice lengths are the unstrained crystal's, and the bare levels the strained film's.", "bare_work_function_eV": 3.39}, "fit": "7 cells of YGa₂(0001) on 4 of Rb₂Se(111), with [1-540] along [10-1], in 110.6 Å² and 111 atoms; the film is strained by +2.6% and +2.6% in the plane and −3.3% along its normal", "values": {"electron_barrier_eV": 0.09, "hole_barrier_eV": 2.54, "work_of_separation_J_per_m2": 0.63, "shortest_distance_across_A": 2.83, "interface_dipole_eV": 2.55}, "standard_errors": {"electron_barrier_eV": 0.2, "hole_barrier_eV": 0.2, "interface_dipole_eV": 0.2}, "definitions": {"electron_barrier_eV": "The substrate's conduction edge less the Fermi level.", "hole_barrier_eV": "The Fermi level less the substrate's valence edge.", "work_of_separation_J_per_m2": "The energy to part the interface into two relaxed slabs, with the film still strained.", "shortest_distance_across_A": "The shortest distance between an atom of the substrate and one of the film.", "interface_dipole_eV": "How far joining raises the film's levels against the substrate's, from where a common vacuum level puts them.", "standard_errors": "Rough allowances for tied endings, a field in a slab, charge in r²SCAN's bands or a semimetal's gap on the k-mesh. They aren't statistical, and leave out the method's own error."}, "search": ["the learned potential PET-MAD, with D3's dispersion, relaxed 32 placings of 2 pairs of endings, and has a work of separation of 0.72 J/m² for this one", "Rb₂Se ends, before relaxing and in one cell of its face, in Rb, Se at 1.2 Å, Rb at 2.3 Å", "YGa₂ ends, before relaxing and in one cell of its face, in Y, Ga₂ at 2.1 Å"], "other_endings": ["in the same DFT with YGa₂ ending in Ga₂, Y at 2.1 Å, which ranks 0.35 J/m² behind: electron barrier 1.72 eV, hole barrier 0.91 eV, dipole +1.61 eV and work of separation 0.28 J/m², with a bare work function of 4.09 eV for YGa₂ and Ga–Rb nearest across (its joined cell's furthest atom, of Ga, moved 0.56 Å)"], "bonding": "shortest distance across 2.83 Å (Y–Se, the film's atom first); contacts within 1.17 times their covalent radii and 0.7 Å of both atoms' shortest: Y–Se 9.0 per nm² at 2.83–3.09 Å, Y–Rb 2.7 per nm² at 3.56–3.63 Å", "structure": {"cell_A": [[11.303, 0.0, 0.0], [-5.652, 9.789, 0.0], [0.0, 0.0, 43.2]], "symbols": "Rb Se Rb Rb Se Rb Rb Se Rb Rb Se Rb Rb Se Rb Rb Se Rb Rb Se Rb Rb Se Rb Rb Se Rb Rb Se Rb Rb Se Rb Rb Se Rb Rb Se Rb Rb Se Rb Rb Se Rb Rb Se Rb Ga Ga Y Ga Ga Y Ga Ga Y Ga Ga Y Ga Ga Y Ga Ga Y Ga Ga Y Ga Ga Y Ga Ga Y Ga Ga Y Ga Ga Y Ga Ga Y Ga Ga Y Ga Ga Y Ga Ga Y Ga Ga Y Ga Ga Y Ga Ga Y Ga Ga Y Ga Ga Y Ga Ga Y", "substrate_atoms": 48, "positions_from_the_learned_potential_A": [[-0.0, 3.27, 7.41], [-0.0, 0.01, 8.58], [2.83, 1.64, 9.79], [0.0, 0.0, 12.09], [2.83, 1.63, 13.24], [0.0, 3.26, 14.39], [2.83, 1.63, 16.7], [0.0, 3.26, 17.85], [0.0, 0.0, 19.01], [-1.07, 2.66, 21.58], [5.57, 9.71, 23.26], [2.19, 2.73, 23.51], [-2.83, 8.16, 7.41], [-2.83, 4.9, 8.58], [0.0, 6.53, 9.79], [-2.83, 4.89, 12.09], [0.0, 6.53, 13.24], [-2.83, 8.16, 14.39], [0.0, 6.53, 16.7], [-2.83, 8.16, 17.85], [-2.83, 4.89, 19.01], [-2.8, 9.14, 21.48], [-1.71, 4.49, 24.5], [-0.11, 6.39, 22.36], [5.65, 3.27, 7.41], [5.65, 0.01, 8.58], [8.48, 1.64, 9.79], [5.65, 0.0, 12.09], [8.48, 1.63, 13.24], [5.65, 3.26, 14.39], [8.48, 1.63, 16.7], [5.65, 3.26, 17.85], [5.65, 0.0, 19.01], [5.69, 3.3, 21.29], [-1.03, 8.7, 24.51], [7.59, 0.36, 23.56], [2.82, 8.16, 7.41], [2.82, 4.9, 8.58], [5.65, 6.53, 9.79], [2.83, 4.89, 12.09], [5.65, 6.53, 13.24], [2.83, 8.16, 14.39], [5.65, 6.53, 16.7], [2.83, 8.16, 17.85], [2.83, 4.89, 19.01], [3.62, 7.56, 21.52], [2.32, 6.02, 24.5], [6.91, 6.46, 23.54], [6.32, 0.79, 35.79], [5.51, 3.12, 35.79], [7.94, 2.66, 34.07], [6.32, 0.79, 32.06], [5.51, 3.12, 32.08], [7.92, 2.6, 30.14], [6.37, 0.79, 27.96], [5.51, 3.12, 28.27], [7.99, 2.89, 26.26], [3.09, 3.59, 35.79], [2.28, 5.92, 35.79], [4.71, 5.45, 34.07], [3.09, 3.59, 32.06], [2.28, 5.92, 32.08], [4.77, 5.47, 30.14], [3.07, 3.55, 27.95], [2.31, 5.9, 28.49], [4.48, 5.4, 26.26], [-3.37, 9.18, 35.79], [1.47, 1.72, 35.79], [3.9, 1.26, 34.07], [-3.37, 9.18, 32.06], [1.48, 1.72, 32.08], [3.86, 1.3, 30.15], [-3.36, 9.16, 27.94], [1.46, 1.7, 28.14], [4.04, 1.07, 26.31], [-0.14, 6.38, 35.79], [-0.95, 8.71, 35.79], [1.48, 8.25, 34.07], [-0.14, 6.39, 32.06], [-0.94, 8.72, 32.08], [1.55, 8.31, 30.17], [-0.13, 6.39, 28.2], [-0.94, 8.74, 28.5], [1.33, 8.07, 26.34], [-0.95, 2.19, 35.79], [-1.76, 4.52, 35.79], [0.67, 4.05, 34.07], [-0.94, 2.19, 32.06], [-1.75, 4.52, 32.08], [0.69, 3.97, 30.17], [-0.94, 2.21, 27.91], [-1.78, 4.51, 28.48], [0.57, 4.28, 26.32], [3.9, 7.78, 35.79], [8.74, 0.32, 35.79], [5.51, 9.65, 34.07], [3.9, 7.78, 32.06], [8.74, 0.33, 32.08], [5.51, 9.65, 30.1], [3.88, 7.78, 27.92], [8.77, 0.33, 28.13], [5.52, 9.66, 26.12], [7.13, 4.99, 35.79], [6.32, 7.32, 35.79], [-2.56, 6.85, 34.07], [7.13, 4.99, 32.06], [6.32, 7.32, 32.08], [-2.65, 6.87, 30.17], [7.1, 5.03, 27.96], [6.3, 7.34, 28.12], [-2.32, 6.82, 26.34]], "relaxed_positions_A": [[-0.0, 3.27, 7.41], [-0.0, 0.01, 8.58], [2.83, 1.64, 9.79], [0.0, 0.0, 12.09], [2.83, 1.63, 13.24], [0.0, 3.26, 14.39], [2.83, 1.63, 16.7], [0.0, 3.26, 17.85], [0.0, 0.0, 19.01], [-0.97, 2.68, 21.57], [5.57, 9.71, 23.37], [2.21, 2.66, 23.65], [-2.83, 8.16, 7.41], [-2.83, 4.9, 8.58], [0.0, 6.53, 9.79], [-2.83, 4.89, 12.09], [0.0, 6.53, 13.24], [-2.83, 8.16, 14.39], [0.0, 6.53, 16.7], [-2.83, 8.16, 17.85], [-2.83, 4.89, 19.01], [-2.88, 9.07, 21.52], [-1.72, 4.46, 24.53], [-0.11, 6.41, 22.45], [5.65, 3.27, 7.41], [5.65, 0.01, 8.58], [8.48, 1.64, 9.79], [5.65, 0.0, 12.09], [8.48, 1.63, 13.24], [5.65, 3.26, 14.39], [8.48, 1.63, 16.7], [5.65, 3.26, 17.85], [5.65, 0.0, 19.01], [5.64, 3.24, 21.22], [-1.02, 8.74, 24.53], [7.67, 0.46, 23.69], [2.82, 8.16, 7.41], [2.82, 4.9, 8.58], [5.65, 6.53, 9.79], [2.83, 4.89, 12.09], [5.65, 6.53, 13.24], [2.83, 8.16, 14.39], [5.65, 6.53, 16.7], [2.83, 8.16, 17.85], [2.83, 4.89, 19.01], [3.6, 7.62, 21.51], [2.35, 6.02, 24.54], [6.8, 6.4, 23.68], [6.33, 0.81, 35.86], [5.52, 3.14, 35.86], [7.95, 2.67, 34.14], [6.33, 0.81, 32.14], [5.52, 3.14, 32.15], [7.93, 2.64, 30.23], [6.37, 0.8, 28.16], [5.52, 3.14, 28.19], [8.08, 2.94, 26.41], [3.1, 3.6, 35.86], [2.29, 5.93, 35.86], [4.72, 5.47, 34.14], [3.1, 3.6, 32.14], [2.29, 5.93, 32.15], [4.75, 5.47, 30.23], [3.08, 3.57, 28.14], [2.29, 5.93, 28.46], [4.43, 5.46, 26.4], [-3.36, 9.2, 35.86], [1.48, 1.74, 35.86], [3.91, 1.27, 34.14], [-3.36, 9.2, 32.14], [1.49, 1.74, 32.15], [3.9, 1.3, 30.23], [-3.36, 9.19, 28.22], [1.48, 1.75, 27.9], [4.07, 1.02, 26.4], [-0.13, 6.4, 35.86], [-0.94, 8.73, 35.86], [1.49, 8.26, 34.14], [-0.13, 6.4, 32.14], [-0.94, 8.73, 32.15], [1.53, 8.31, 30.27], [-0.12, 6.39, 28.36], [-0.94, 8.74, 28.46], [1.31, 8.04, 26.42], [-0.94, 2.2, 35.86], [-1.75, 4.53, 35.86], [0.68, 4.07, 34.14], [-0.94, 2.21, 32.14], [-1.74, 4.54, 32.15], [0.7, 4.02, 30.27], [-0.92, 2.2, 28.24], [-1.76, 4.54, 28.46], [0.56, 4.33, 26.41], [3.9, 7.8, 35.86], [8.75, 0.34, 35.86], [5.52, 9.66, 34.14], [3.91, 7.8, 32.14], [8.75, 0.34, 32.15], [5.52, 9.66, 30.18], [3.91, 7.81, 28.22], [8.76, 0.34, 27.85], [5.54, 9.68, 26.21], [7.13, 5.0, 35.86], [6.33, 7.33, 35.86], [-2.55, 6.87, 34.14], [7.14, 5.0, 32.14], [6.33, 7.33, 32.15], [-2.61, 6.87, 30.27], [7.12, 5.04, 28.16], [6.33, 7.34, 27.9], [-2.26, 6.83, 26.41]], "largest_force_eV_per_A": 0.037}, "notes_on_the_results": {"warnings": ["The Fermi level has reached r²SCAN's own conduction band, whose carriers hold it back, so the barriers are less sure. The edges are read just behind the relaxed atoms.", "The joined cell has rearranged, moving an atom of Se in Rb₂Se by 2.5 Å, and another search could end elsewhere."]}, "run_times": ["structure search with the learned potential PET-MAD and D3 (111 atoms): 149 s on 16 vCPUs (AMD EPYC).", "r²SCAN+rVV10 potentials and edges of a bulk crystal in our DFT code (3 atoms): 5 s on 16 vCPUs (AMD EPYC).", "HSE06 band edges of a bulk crystal in our DFT code (3 atoms): 5 s on 16 vCPUs (AMD EPYC).", "r²SCAN+rVV10 relaxation of a slab in our DFT code, 3 runs (48 to 111 atoms): 24 to 438 s each on 16 vCPUs (AMD EPYC).", "r²SCAN+rVV10 single point of a slab in our DFT code, 2 runs (111 atoms): 192 to 350 s each on 60 vCPUs (AMD EPYC, Intel Xeon).", "r²SCAN+rVV10 single point of a slab in our DFT code (48 atoms): 65 s on 16 vCPUs (AMD EPYC).", "r²SCAN+rVV10 relaxation of a slab in our DFT code, 2 runs (63 atoms): 238 to 301 s each on 16 vCPUs (AMD EPYC).", "r²SCAN+rVV10 single point of a slab in our DFT code, 2 runs (63 atoms): 310 to 599 s each on 16 vCPUs (AMD EPYC, Intel Xeon)."]}